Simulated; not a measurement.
{"film": "amorphous In–Ga oxide (In:Ga = 1:2)", "defect": "an oxygen vacancy", "series": "Oxygen vacancies in amorphous In–Ga oxide (In:Ga = 1:2), from site to site", "method": "Plane-wave PAW DFT in our DFT code, at the one k-point (¼, ¼, ¼) and at the film's own fixed lattice. r²SCAN found the structures, with the middle of a smooth cutoff at 330 eV in the searches and then at 540 eV. HSE06, DD-PBE0 and HISS are single points at those structures, at 510 eV. DD-PBE0 has 1/ε∞ = 0.284 of exact exchange, by the film's calculated ε∞, and HISS is a double range-separated hybrid. An even number of electrons was relaxed without spin, and then tested for a lower magnetic state in r²SCAN, but in the hybrids only at saddles with a narrow gap. \"HSE06, relaxed\" is no single point, but has each structure converged again in HSE06. At each charge DFT relaxed starting structures about the site, and for a full shell that stayed there a learned potential proposed more. The lowest form at the site was taken, which needn't be the lowest in the cell. Where hops were searched, it then settled, step by step, into any lower minimum that it reaches with its electrons kept, either over less than 0.2 eV or, if that minimum is no hop away, by a way no higher than its lowest hop. Values are for the settled form unless they say otherwise. A vacancy lies at that O site of the perfect film which is left over when all O are matched to those by the least movement, so it can move while trapped electrons stay on some of the same metals. An ionised one often settles at another site, and its main level then includes that move. Annealing, which wasn't done, would let an ionised one find lower sites and the glass close up further about it, and so raise its levels. A hop moves an O or H by over 1.5 Å to another site, or changes what an H is bonded to. It keeps any trapped electrons at every minimum and saddle on its way, and in r²SCAN has a barrier back of at least 0.15 eV. Its barrier is r²SCAN's highest saddle over the start, with no zero-point energy or correction for images. Where it has several, those within 0.1 eV of that one were tested too, and some lower ones, as where its prefactor is large. Its rate adds the waiting time over any of them that lengthens the wait by a quarter or more in some method. An untested one may still be the slowest. A rate is along that one way, and counts no time in any minimum but the start. A hop's end may fall further. A single hop may be undone, so these aren't the activation energies of diffusion. Climbing-image nudged elastic bands (NEBs) ran towards the likeliest neighbouring minima. A saddle was sought at each hump, and any that converged was relaxed down both sides, until saddles, or NEBs with no hump, joined the two ends, or a few rounds had run. The lowest hops found are given, with each sort of end in turn. Rates are from harmonic transition-state theory with quantum modes and no thermal expansion, times Skodje and Truhlar's tunnelling factor for a parabolic barrier. A prefactor is one saddle's rate divided by exp(−barrier/kT), so it includes the zero-point energy, which the barrier leaves out. Every method's rate has r²SCAN's prefactor, in which any other mode within 15 cm⁻¹ of zero counts as 15. The modes are the whole cell's, at the lower cutoff. Structures and charges are r²SCAN's. In, Ga and Zn count as bonded to O within 2.65, 2.35 and 2.5 Å, and to H within 2.45, 2.2 and 2.25. A bond to O is broken or made if it passes that by 0.15 Å on both sides. Coordinates are in Å from the O, the vacant site, the H or the middle of two H.", "film's_making": "The film is modelled by 8 cubic, periodic and stoichiometric cells of 180 atoms, with no surface and no hydrogen of their own. A learned potential cooled each from a melt, at 10 K/ps from 1,900 to 700 K, at no pressure. r²SCAN relaxed the cells to zero pressure, though a cube keeps a shear stress of about 1 GPa, and aged them: it put a vacancy (neutral, and +2) or a proton at each O, or a hydride beside each metal atom, relaxed, undid that and relaxed again, and kept any form that was over 0.04 eV lower with no O–O or metal–metal bond. A wider search can still find lower ones. A sputtered or ALD film isn't made so, and its structure may differ.", "known_errors": "At 34 sites r²SCAN's search was repeated with twice the effort and another seed. Of their 50 lowest barriers, 37 stayed within 0.05 eV. The rest moved by a median of 24%, and three several-fold, mostly as the defect began in another form. At the full cutoff and with opposite finite differences, 12 hops' r²SCAN prefactors moved by 0.08 of a decade (root mean square; 20%), but the harmonic approximation itself wasn't tested. Converged again in cells eight times as large, in r²SCAN at the lower cutoff, 61 barriers moved by 0.10 eV (root mean square; 12% of their mean), and most where the defect rearranges the film widely. Nine more had saddles whose filled level lay over r²SCAN's conduction edge or within 0.3 eV of it, and at least four of those ionised. Even with their electrons kept at the defect, the nine fell by 25% on average (17% in HSE06 at those structures), and two by over 75%. At the same structures, 31 r²SCAN barriers differed in VASP by 0.05 eV (root mean square; 6%). Against the RPA at the same structures, 36 barriers of defects with H were on average 12% lower in r²SCAN, and 7 to 8% in HSE06 and DD-PBE0, while HISS's scattered by 12%. For 24 of bare vacancies, the root mean square difference was 5% in HSE06 and DD-PBE0, 10% in r²SCAN and 14% in HISS. ", "lab_check": "We found no measured barrier or rate that is known to be this defect's, so these values are unchecked. Models of films' anneals and transistors' drift that were built on like calculations have missed their tests against measurements.", "cell": {"atoms": "In24 Ga48 O108", "side_Å": 12.97, "film's_density_g/cm³": 5.82}, "site": "cell 3, site 164 (InGa2), an O that was chosen at random, apart from its cell's others", "charges": [{"charge": "+2", "start": {"vacant_O_site_in_the_perfect_film": {"its_metals_(and_how_many_O_each_has)": "Ga at 1.94 Å (5 O), Ga at 1.97 Å (5 O), In at 2.19 Å (6 O)", "Bader_charge_e": -1.31, "electron's_potential_energy_over_the_mean_at_O_eV": 0.69}}, "search": "13 relaxations at neighbouring places, 26 NEBs and 23 saddles, after pooling with another search in this cell", "hops": [{"hop": "the vacancy moves", "saddles_on_the_way": 5, "film's_change": {"furthest_move": "O by 2.01 Å", "move_over_0.5_Å": "11 O, 2 Ga and 3 In", "bonds_broken": "7 In–O and 5 Ga–O", "bonds_made": "9 In–O and 2 Ga–O"}, "saddle": {"its_unstable_mode_moves_most": "O", "moving_O's_metals": "Ga at 1.88 Å (5 O), In at 2.07 Å (5 O), In at 2.28 Å (6 O)", "atoms_within_3.5_Å_of_the_moving_O_xyz": "O 0.00 0.00 0.00; Ga -0.93 1.54 -0.56; In 2.04 -0.06 -0.36; In -1.22 -0.72 1.79; Ga -0.35 -0.56 -2.37; O -2.26 0.91 0.80; O 0.76 2.04 -1.55; O -1.93 0.49 -1.82; O -0.04 -2.39 1.27; O 1.55 -0.60 -2.31; O 2.75 -1.72 0.55; O 0.39 1.06 3.15; In -1.01 -3.19 -0.34; O -2.64 -2.03 0.71; O -1.10 -2.25 -2.33; O 2.87 1.03 1.72", "imaginary_wavenumber_cm⁻¹": 116}, "end": {"metals_about_the_emptied_site": "InGa2"}, "end_over_the_start_eV": {"r²SCAN": 0.44, "HSE06": 0.47, "DD-PBE0": 0.49, "HISS": 0.56, "HSE06, relaxed": 0.46}, "barrier_eV": {"r²SCAN": 0.64, "HSE06": 0.73, "DD-PBE0": 0.77, "HISS": 0.9, "HSE06, relaxed": 0.73}, "barrier's_range_across_methods": {"eV": 0.26, "percent_of_their_mean": 34}, "zero-point_change_eV": -0.06, "rates": {"100 °C": {"prefactor_THz": 43.0, "log10_of_the_rate_per_second": {"r²SCAN": 4.9, "HSE06": 3.7, "DD-PBE0": 3.3, "HISS": 1.4, "HSE06, relaxed": 3.7}, "range_in_decades": 3.5}, "250 °C": {"prefactor_THz": 33.0, "log10_of_the_rate_per_second": {"r²SCAN": 7.3, "HSE06": 6.5, "DD-PBE0": 6.1, "HISS": 4.8, "HSE06, relaxed": 6.5}, "range_in_decades": 2.5}, "400 °C": {"prefactor_THz": 30.0, "log10_of_the_rate_per_second": {"r²SCAN": 8.7, "HSE06": 8.0, "DD-PBE0": 7.7, "HISS": 6.7, "HSE06, relaxed": 8.0}, "range_in_decades": 1.9}}}, {"hop": "the vacancy moves", "saddles_on_the_way": 4, "film's_change": {"furthest_move": "O by 2.61 Å", "move_over_0.5_Å": "15 O, 4 Ga and 6 In", "bonds_broken": "10 In–O and 6 Ga–O", "bonds_made": "8 In–O and 7 Ga–O"}, "saddle": {"its_unstable_mode_moves_most": "O", "moving_O's_metals": "Ga at 1.85 Å (5 O), In at 2.07 Å (4 O)", "atoms_within_3.5_Å_of_the_moving_O_xyz": "O 0.00 0.00 0.00; Ga -0.18 -0.14 1.84; In -1.81 -0.11 -1.00; Ga 0.70 -2.50 -0.08; O 0.60 -1.89 -1.78; O 0.56 -2.06 1.71; In 2.24 -0.53 -1.56; O -0.97 1.65 2.07; O 1.61 0.27 2.46; O -1.41 2.72 -0.56; Ga 0.44 3.13 -0.32; O -3.11 0.74 0.32; O 2.59 -2.10 -0.03; O -1.51 -0.99 2.87; O -1.61 0.35 -2.97", "imaginary_wavenumber_cm⁻¹": 98}, "end": {"metals_about_the_emptied_site": "In2Ga"}, "end_over_the_start_eV": {"r²SCAN": 0.64, "HSE06": 0.88, "DD-PBE0": 0.98, "HISS": 1.32, "HSE06, relaxed": 0.84}, "barrier_eV": {"r²SCAN": 1.35, "HSE06": 1.53, "DD-PBE0": 1.62, "HISS": 1.91, "HSE06, relaxed": 1.48}, "barrier's_range_across_methods": {"eV": 0.56, "percent_of_their_mean": 36}, "zero-point_change_eV": -0.13, "rates": {"100 °C": {"prefactor_THz": 20000.0, "log10_of_the_rate_per_second": {"r²SCAN": -2.0, "HSE06": -4.3, "DD-PBE0": -5.5, "HISS": -9.5, "HSE06, relaxed": -3.7}, "range_in_decades": 7.6}, "250 °C": {"prefactor_THz": 12000.0, "log10_of_the_rate_per_second": {"r²SCAN": 3.0, "HSE06": 1.4, "DD-PBE0": 0.5, "HISS": -2.4, "HSE06, relaxed": 1.8}, "range_in_decades": 5.4}, "400 °C": {"prefactor_THz": 9500.0, "log10_of_the_rate_per_second": {"r²SCAN": 5.9, "HSE06": 4.5, "DD-PBE0": 3.9, "HISS": 1.6, "HSE06, relaxed": 4.9}, "range_in_decades": 4.2}}, "notes": ["Its prefactor is unusually large, as the modes are much softer at the saddle. The harmonic rate may be too high, or another of its saddles may limit it."]}, {"hop": "the vacancy moves", "saddles_on_the_way": 3, "at_the_highest": "a rearrangement on the way", "film's_change": {"furthest_move": "O by 1.67 Å", "move_over_0.5_Å": "9 O, 4 Ga and 2 In", "bonds_broken": "5 In–O and 7 Ga–O", "bonds_made": "5 In–O and 4 Ga–O"}, "saddle": {"its_unstable_mode_moves_most": "O", "moving_O's_metals": "Ga at 1.79 Å (4 O), In at 2.01 Å (5 O)", "atoms_within_3.5_Å_of_the_moving_O_xyz": "O 0.00 0.00 0.00; Ga -0.13 -0.84 -1.58; In 0.70 1.58 1.02; O 0.62 -2.50 -1.09; O -2.03 -0.99 -1.78; Ga 1.54 -2.57 0.46; O 1.53 0.50 2.59; O -1.90 -2.40 0.96; Ga -2.95 -1.43 -0.22; O 0.43 -0.37 -3.26; O -1.32 2.33 1.96; O 2.86 1.76 0.62; O -3.34 0.04 0.95", "imaginary_wavenumber_cm⁻¹": 86}, "end": {"metals_about_the_emptied_site": "InGa2"}, "end_over_the_start_eV": {"r²SCAN": 1.09, "HSE06": 1.11, "DD-PBE0": 1.13, "HISS": 1.13, "HSE06, relaxed": 1.11}, "barrier_eV": {"r²SCAN": 1.45, "HSE06": 1.52, "DD-PBE0": 1.55, "HISS": 1.62, "HSE06, relaxed": 1.52}, "barrier's_range_across_methods": {"eV": 0.17, "percent_of_their_mean": 11}, "zero-point_change_eV": -0.07, "rates": {"100 °C": {"prefactor_THz": 710.0, "log10_of_the_rate_per_second": {"r²SCAN": -4.7, "HSE06": -5.7, "DD-PBE0": -6.1, "HISS": -7.0, "HSE06, relaxed": -5.6}, "range_in_decades": 2.3}, "250 °C": {"prefactor_THz": 610.0, "log10_of_the_rate_per_second": {"r²SCAN": 0.8, "HSE06": 0.1, "DD-PBE0": -0.2, "HISS": -0.8, "HSE06, relaxed": 0.2}, "range_in_decades": 1.6}, "400 °C": {"prefactor_THz": 570.0, "log10_of_the_rate_per_second": {"r²SCAN": 3.9, "HSE06": 3.4, "DD-PBE0": 3.1, "HISS": 2.6, "HSE06, relaxed": 3.4}, "range_in_decades": 1.3}}}]}, {"charge": "0", "start": {"vacant_O_site_in_the_perfect_film": {"its_metals_(and_how_many_O_each_has)": "Ga at 1.94 Å (5 O), Ga at 1.97 Å (5 O), In at 2.19 Å (6 O)", "Bader_charge_e": -1.31, "electron's_potential_energy_over_the_mean_at_O_eV": 0.69}, "trapped_electrons": {"of_the_highest_filled_level": "Ga with 3 O has 28% (and gains 0.83 e), In with 5 O has 12% (and gains 0.32 e)", "closest_of_those_metals": "Ga–In at 2.68 Å, against 3.37 in the perfect film"}}, "search": "14 relaxations at neighbouring places, 13 NEBs and 15 saddles", "ionising": "It can give electrons to the conduction band. In r²SCAN the lowest such way found has its top 0.14 eV over the start. That is only an upper bound, and has no rate, since the band lies well over its true edge at this k-point.", "hops": "None with a converged saddle and its electrons trapped all the way was found within about 3.5 eV, which doesn't show that there is none."}], "note_on_the_runs": "A run of rough relaxations has up to four, with the time of all and the steps of the longest.", "run_times": ["rough r²SCAN relaxations of a search, in our DFT code, 7 runs (179 atoms): 83 to 487 s each on 8 vCPUs (AMD EPYC, Intel Xeon).", "rough r²SCAN bands, with their saddles and descents, in our DFT code, 39 runs (179 atoms): 119 to 1,998 s each on 8 vCPUs (AMD EPYC, Intel Xeon).", "a rough r²SCAN saddle and its descents, in our DFT code, 3 runs (179 atoms): 339 to 481 s each on 4 vCPUs (AMD EPYC, AMD EPYC 9755).", "r²SCAN saddle search and single point, in our DFT code, 4 runs (179 atoms): 342 to 733 s each on 8 vCPUs (AMD EPYC 9755, Intel Xeon).", "single points in HSE06, DD-PBE0, HISS, with the search for lower states, in our DFT code, 6 runs (179 atoms): 38 to 43 s each on one H100.", "HSE06 saddle search and single point, in our DFT code, 3 runs (179 atoms): 30 to 40 s each on one H100.", "r²SCAN relaxation and single point, in our DFT code, 3 runs (179 atoms): 233 to 512 s each on 8 vCPUs (AMD EPYC 9755, Intel Xeon).", "HSE06 relaxation and single point, in our DFT code, 3 runs (179 atoms): 21 to 35 s each on one H100.", "the whole cell's rough r²SCAN force constants, by finite differences, in our DFT code, 5 runs (179 atoms): 191 to 211 s each on one H100.", "rough r²SCAN relaxations of a search, in our DFT code (179 atoms): 148 s on 4 vCPUs (AMD EPYC).", "single points in r²SCAN, HSE06, DD-PBE0, HISS, with the search for lower states, in our DFT code, 2 runs (179 atoms): 46 to 53 s each on one H100."]}